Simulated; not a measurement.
{"material": "Pnma NdGaO₃(100) on Fm-3m Xe(110)", "family": "junctions of semiconductors and insulators", "design": {"substrate": "Xe", "film": "NdGaO3", "fit": 1}, "method": "One abrupt interface between two stoichiometric slabs in vacuum, at 0 K, with the film strained to the substrate. Indices are on the axes of each space group's standard setting. Each crystal was relaxed beforehand in r²SCAN+rVV10 in VASP. The learned potential PET-MAD ranked its faces and endings, and with D3 chose the arrangement, and but for magnetic metals and some other magnets set the film's thinning and inner displacements and each slab's far face, which DFT holds as they are. r²SCAN+rVV10 in our DFT code (PAW, 480 eV, dipole correction) relaxed up to 6 Å on each side of the interface, and the same atoms of each slab alone, for up to three pairs of endings. The values are those of the pair with the highest work of separation less the cost of its two cuts, which is the potential's less what the bare slabs gain in DFT. Band edges are those of the unstrained bulk crystals in HSE06, plus any spin–orbit shift from r²SCAN in VASP, lined up by the atoms' potentials in each slab's middle, and followed to the interface along any field there.", "check_against_measurements": {"summary": "The valence offsets were compared with published measurements on 103 pairs, whatever face was measured, and the conduction offsets on 40, many of them derived from measured gaps. They were 0.91 and 0.93 eV off (root mean square). Half of the valence offsets were within 0.38 eV, but 19 missed by over 1 eV, and the worst by 3.9 eV. Sorted afterwards, those with a face that is said to be made neutral by a partly filled plane, or with a warning of a field, did no better than predicting no change, and those with a gap of over 6 eV were about 1.2 eV off. The work and the dipole are unchecked. About a fifth of the library was added after this comparison: most of its magnets, ordered alloys and semimetals, every crystal of over 24 atoms, and those with Pr, Nd or a noble gas.", "properties": {"valence offset": {"bar": "missed, with a mean error in a change of 0.92 eV, against a bar of 0.35 and 1.76 for predicting no change", "least_change_taken_as_resolved": "0.95 eV"}, "conduction offset": {"bar": "missed, with a mean error in a change of 0.70 eV, against a bar of 0.35 and 1.42 for predicting no change", "least_change_taken_as_resolved": "0.95 eV"}}}, "known_limit": "Our DFT code often warns that a k-mesh, which is shifted off Γ, lacks the crystal's symmetry. For 107 bulk crystals with that warning, the HSE06 gaps were within 0.1 eV of VASP's. Its effect on the slabs is untested.", "warnings": ["The 4f electrons of Nd are held in the core, as for a trivalent atom, by pslibrary's PAW files with an added f projector that was set by agreement with VASP.", "In real NdGaO₃, 4f levels can lie inside this gap, which may then be narrower by half an eV or more, and neither code has them.", "Nothing tests how far the two crystals would react in time, or whether this interface could be grown. Other faces, endings or oxygen contents can give very different values."], "substrate": {"formula": "Xe", "space_group": "Fm-3m", "lattice_lengths_A": [6.121, 6.121, 6.121], "face": "(110)", "cells_in_the_ending": 1, "outer_planes_before_relaxing": "Xe, Xe at 2.2 Å", "hse06_gap_eV": 6.97, "r2scan_rvv10_gap_without_spin_orbit_coupling_eV": 6.83, "spin_orbit_coupling_included": true, "bare_ionisation_energy_eV": 7.96, "bare_electron_affinity_eV": 0.99}, "film": {"formula": "NdGaO3", "space_group": "Pnma", "lattice_lengths_A": [5.503, 7.708, 5.423], "face": "(100)", "cells_in_the_ending": 1, "outer_planes_before_relaxing": "O₂, NdGa₂O at 1.1 Å, NdO at 1.3 Å, O₂ at 2.3 Å", "on_the_relaxed_bare_face": "each element's outermost atom lies at a depth of 0.0 Å for O, 0.6 Å for Nd and 1.0 Å for Ga", "note": "The lattice lengths are the unstrained crystal's, and the bare levels the strained film's.", "hse06_gap_eV": 5.67, "r2scan_rvv10_gap_without_spin_orbit_coupling_eV": 4.63, "spin_orbit_coupling_included": true, "bare_ionisation_energy_eV": 7.55, "bare_electron_affinity_eV": 1.87}, "fit": "2 cells of NdGaO₃(100) on 3 of Xe(110), with [010] along [1-1-2], in 79.5 Å² and 167 atoms; the film is strained by −2.2% and −2.8% in the plane and +2.0% along its normal", "values": {"valence_offset_eV": 0.86, "conduction_offset_eV": -0.43, "work_of_separation_J_per_m2": 0.19, "shortest_distance_across_A": 3.43, "interface_dipole_eV": 0.45, "alignment": "straddling (type I), with the lower conduction edge in NdGaO₃ and the higher valence edge in NdGaO₃"}, "standard_errors": {}, "definitions": {"valence_offset_eV": "The film's valence edge less the substrate's.", "conduction_offset_eV": "The film's conduction edge less the substrate's.", "work_of_separation_J_per_m2": "The energy to part the interface into two relaxed slabs, with the film still strained.", "shortest_distance_across_A": "The shortest distance between an atom of the substrate and one of the film.", "interface_dipole_eV": "How far joining raises the film's levels against the substrate's, from where a common vacuum level puts them."}, "search": ["the learned potential PET-MAD, with D3's dispersion, relaxed 32 placings of 2 pairs of endings, and has a work of separation of 0.14 J/m² for this one", "NdGaO₃ ends, before relaxing and in one cell of its face, in O₂, NdGa₂O at 1.1 Å, NdO at 1.3 Å, O₂ at 2.3 Å", "the potential has no spin, and was given La in place of Nd"], "other_endings": ["in the same DFT with NdGaO₃ ending in O, O at 0.4 Å, NdGa₂O at 1.5 Å, NdO at 1.8 Å (the cut goes through a plane of O₂, and leaves it partly filled, with O), which ranks 0.09 J/m² behind: valence offset +0.11 eV, conduction offset −1.18 eV, dipole +0.50 eV and work of separation 0.19 J/m², with a bare ionisation energy of 8.34 eV for NdGaO₃ and O–Xe nearest across (its joined cell's furthest atom, of O, moved 1.06 Å)"], "bonding": "shortest distance across 3.43 Å (O–Xe, the film's atom first); contacts within 1.17 times their covalent radii and 0.7 Å of both atoms' shortest: Nd–Xe 2.5 per nm² at 3.51–3.66 Å", "structure": {"cell_A": [[4.328, 6.121, 0.0], [-8.656, 6.121, 0.0], [0.0, 0.0, 53.76]], "symbols": "Xe Xe Xe Xe Xe Xe Xe Xe Xe Xe Xe Xe Xe Xe Xe Xe Xe Xe Xe Xe Xe Xe Xe Xe Xe Xe Xe O O Nd O Ga Ga O Nd O O O O Nd O Ga Ga O Nd O O O O Nd O Ga Ga O Nd O O O O Nd O Ga Ga O Nd O O O O Nd O Ga Ga O Nd O O O O Nd O Ga Ga O Nd O O O O Nd O Ga Ga O Nd O O O O Nd O Ga Ga O Nd O O O O Nd O Ga Ga O Nd O O O O Nd O Ga Ga O Nd O O O O Nd O Ga Ga O Nd O O O O Nd O Ga Ga O Nd O O O O Nd O Ga Ga O Nd O O O O Nd O Ga Ga O Nd O O", "substrate_atoms": 27, "positions_from_the_learned_potential_A": [[-4.35, 6.12, 7.13], [-2.19, 9.18, 9.39], [-4.35, 6.12, 11.6], [-2.16, 9.18, 13.82], [-4.33, 6.12, 15.99], [-2.16, 9.18, 18.15], [-4.23, 6.11, 20.39], [-2.04, 9.22, 22.71], [-3.92, 5.83, 24.8], [4.31, 6.12, 7.13], [2.14, 3.06, 9.39], [4.3, 6.12, 11.6], [2.16, 3.06, 13.82], [0.0, 0.0, 15.99], [2.16, 3.06, 18.15], [-8.54, 6.08, 20.37], [-6.27, 9.1, 22.73], [0.12, 0.23, 25.04], [-0.02, 6.12, 7.13], [-2.19, 3.06, 9.39], [-0.03, 6.12, 11.6], [-2.16, 3.06, 13.82], [0.0, 6.12, 15.99], [-2.16, 3.06, 18.15], [0.1, 6.12, 20.31], [-1.94, 3.0, 22.51], [0.21, 6.12, 24.55], [-3.44, 6.24, 46.62], [-1.18, 9.46, 46.63], [-3.1, 8.41, 46.0], [-7.1, 6.64, 45.84], [-4.24, 11.58, 45.57], [-6.47, 8.43, 45.57], [-0.9, 6.86, 45.86], [-5.2, 5.31, 45.43], [-4.95, 7.72, 44.44], [-3.07, 10.38, 44.43], [-3.0, 5.79, 43.92], [-0.6, 9.19, 43.92], [-5.14, 9.86, 43.04], [-5.49, 5.51, 42.85], [-1.99, 9.92, 42.78], [-4.16, 6.86, 42.78], [-2.8, 8.2, 42.7], [-3.11, 3.83, 42.5], [-5.24, 7.94, 41.55], [-3.36, 10.58, 41.53], [-3.4, 5.98, 41.12], [-0.89, 9.48, 41.12], [-3.12, 8.42, 40.17], [-7.14, 6.7, 40.02], [-4.16, 11.45, 39.92], [-6.32, 8.39, 39.92], [-1.18, 7.03, 39.82], [-5.2, 5.31, 39.67], [-4.92, 7.75, 38.72], [-3.11, 10.38, 38.72], [-3.1, 5.78, 38.32], [-0.59, 9.29, 38.32], [-5.2, 9.9, 37.36], [-5.51, 5.5, 37.21], [-2.0, 9.92, 37.11], [-4.16, 6.86, 37.11], [-2.81, 8.23, 37.01], [-3.12, 3.83, 36.87], [-5.22, 7.94, 35.92], [-3.4, 10.57, 35.92], [-3.4, 5.98, 35.5], [-0.89, 9.48, 35.51], [-3.12, 8.42, 34.56], [-7.14, 6.7, 34.41], [-4.16, 11.45, 34.31], [-6.32, 8.39, 34.31], [-1.18, 7.03, 34.21], [-5.2, 5.31, 34.06], [-4.92, 7.75, 33.11], [-3.11, 10.38, 33.1], [-3.09, 5.78, 32.67], [-0.63, 9.28, 32.68], [-5.22, 9.91, 31.75], [-5.53, 5.54, 31.54], [-2.01, 9.93, 31.44], [-4.17, 6.87, 31.45], [-2.82, 8.22, 31.36], [-3.19, 3.88, 31.18], [-5.32, 7.96, 30.33], [-3.42, 10.65, 30.32], [-3.4, 6.0, 29.76], [-0.93, 9.49, 29.76], [-3.11, 8.42, 28.8], [-7.36, 6.83, 28.43], [-4.08, 11.33, 28.67], [-6.18, 8.37, 28.69], [-1.22, 7.08, 28.37], [-5.21, 5.32, 28.16], [-4.9, 7.52, 27.6], [-2.83, 10.39, 27.59], [0.89, 3.18, 46.62], [3.15, 6.4, 46.63], [1.23, 5.35, 46.0], [-2.77, 3.58, 45.84], [0.08, 8.52, 45.57], [-2.14, 5.37, 45.57], [-5.23, 9.92, 45.86], [-0.88, 2.25, 45.43], [-0.62, 4.66, 44.44], [1.25, 7.32, 44.43], [1.33, 2.73, 43.92], [3.73, 6.13, 43.92], [-0.81, 6.8, 43.04], [-1.16, 2.45, 42.85], [2.34, 6.86, 42.78], [0.17, 3.8, 42.78], [1.53, 5.14, 42.7], [-7.44, 6.89, 42.5], [-0.91, 4.88, 41.55], [0.97, 7.52, 41.53], [0.93, 2.92, 41.12], [3.44, 6.41, 41.12], [1.21, 5.36, 40.17], [-2.81, 3.64, 40.02], [0.17, 8.39, 39.92], [-2.0, 5.33, 39.92], [-5.51, 10.09, 39.82], [-0.88, 2.25, 39.67], [-0.59, 4.69, 38.72], [1.22, 7.32, 38.72], [1.23, 2.72, 38.32], [3.74, 6.23, 38.32], [-0.88, 6.84, 37.36], [-1.18, 2.44, 37.21], [2.33, 6.86, 37.11], [0.17, 3.8, 37.11], [1.51, 5.17, 37.01], [-7.45, 6.89, 36.87], [-0.89, 4.88, 35.92], [0.93, 7.51, 35.92], [0.93, 2.92, 35.5], [3.44, 6.41, 35.51], [1.21, 5.36, 34.56], [-2.81, 3.64, 34.41], [0.17, 8.39, 34.31], [-2.0, 5.33, 34.31], [-5.51, 10.09, 34.21], [-0.88, 2.25, 34.06], [-0.59, 4.69, 33.11], [1.22, 7.32, 33.1], [1.24, 2.73, 32.67], [3.69, 6.21, 32.68], [-0.89, 6.84, 31.75], [-1.21, 2.48, 31.55], [2.32, 6.88, 31.44], [0.15, 3.81, 31.44], [1.5, 5.16, 31.35], [-7.52, 6.94, 31.18], [-1.0, 4.89, 30.31], [0.91, 7.6, 30.32], [0.92, 2.94, 29.76], [3.4, 6.45, 29.76], [1.2, 5.37, 28.8], [-3.06, 3.79, 28.37], [0.25, 8.28, 28.66], [-1.86, 5.28, 28.65], [-5.56, 10.16, 28.4], [-0.86, 2.22, 28.1], [-0.56, 4.42, 27.58], [1.5, 7.34, 27.6]], "relaxed_positions_A": [[-4.35, 6.12, 7.13], [-2.19, 9.18, 9.39], [-4.35, 6.12, 11.6], [-2.16, 9.18, 13.82], [-4.33, 6.12, 15.99], [-2.16, 9.18, 18.15], [-4.25, 6.11, 20.42], [-2.09, 9.18, 22.69], [-3.94, 5.62, 24.94], [4.31, 6.12, 7.13], [2.14, 3.06, 9.39], [4.3, 6.12, 11.6], [2.16, 3.06, 13.82], [0.0, 0.0, 15.99], [2.16, 3.06, 18.15], [-8.56, 6.08, 20.42], [-6.29, 9.12, 22.76], [0.01, 0.36, 25.17], [-0.02, 6.12, 7.13], [-2.19, 3.06, 9.39], [-0.03, 6.12, 11.6], [-2.16, 3.06, 13.82], [0.0, 6.12, 15.99], [-2.16, 3.06, 18.15], [0.08, 6.12, 20.32], [-1.97, 3.01, 22.46], [0.16, 6.15, 24.58], [-3.42, 6.24, 46.55], [-1.16, 9.45, 46.56], [-3.08, 8.4, 45.92], [-7.08, 6.64, 45.76], [-4.22, 11.57, 45.5], [-6.45, 8.42, 45.5], [-0.89, 6.85, 45.79], [-5.18, 5.3, 45.36], [-4.93, 7.72, 44.36], [-3.05, 10.38, 44.36], [-2.98, 5.78, 43.85], [-0.58, 9.18, 43.85], [-5.12, 9.85, 42.96], [-5.47, 5.5, 42.78], [-1.97, 9.91, 42.71], [-4.14, 6.85, 42.7], [-2.78, 8.19, 42.62], [-3.09, 3.82, 42.42], [-5.22, 7.94, 41.47], [-3.34, 10.57, 41.46], [-3.38, 5.97, 41.05], [-0.87, 9.47, 41.05], [-3.1, 8.41, 40.1], [-7.12, 6.69, 39.95], [-4.14, 11.45, 39.85], [-6.31, 8.39, 39.85], [-1.16, 7.02, 39.75], [-5.18, 5.3, 39.6], [-4.9, 7.75, 38.65], [-3.09, 10.37, 38.65], [-3.08, 5.78, 38.24], [-0.57, 9.28, 38.24], [-5.18, 9.89, 37.29], [-5.49, 5.49, 37.14], [-1.98, 9.92, 37.04], [-4.14, 6.86, 37.04], [-2.8, 8.22, 36.94], [-3.1, 3.82, 36.8], [-5.2, 7.94, 35.84], [-3.38, 10.56, 35.84], [-3.38, 5.97, 35.43], [-0.87, 9.47, 35.43], [-3.1, 8.41, 34.48], [-7.12, 6.69, 34.33], [-4.14, 11.45, 34.24], [-6.31, 8.39, 34.24], [-1.16, 7.02, 34.14], [-5.18, 5.3, 33.99], [-4.9, 7.75, 33.03], [-3.09, 10.37, 33.03], [-3.09, 5.74, 32.6], [-0.59, 9.3, 32.61], [-5.2, 9.9, 31.75], [-5.58, 5.58, 31.5], [-2.0, 9.94, 31.4], [-4.17, 6.87, 31.4], [-2.75, 8.17, 31.31], [-3.19, 3.88, 31.07], [-5.3, 8.02, 30.31], [-3.46, 10.62, 30.31], [-3.42, 5.99, 29.72], [-0.92, 9.53, 29.72], [-3.12, 8.43, 28.85], [-7.3, 6.79, 28.48], [-4.1, 11.32, 28.65], [-6.17, 8.4, 28.66], [-1.28, 7.12, 28.35], [-5.24, 5.34, 28.19], [-4.87, 7.53, 27.63], [-2.83, 10.37, 27.62], [0.9, 3.18, 46.55], [3.17, 6.39, 46.56], [1.25, 5.34, 45.92], [-2.75, 3.58, 45.76], [0.1, 8.51, 45.5], [-2.12, 5.36, 45.5], [-5.21, 9.91, 45.79], [-0.86, 2.24, 45.36], [-0.6, 4.65, 44.36], [1.27, 7.32, 44.36], [1.34, 2.72, 43.85], [3.75, 6.12, 43.85], [-0.79, 6.79, 42.96], [-1.14, 2.44, 42.78], [2.36, 6.85, 42.71], [0.19, 3.79, 42.7], [1.55, 5.13, 42.62], [-7.42, 6.88, 42.42], [-0.89, 4.88, 41.47], [0.99, 7.51, 41.46], [0.95, 2.91, 41.05], [3.46, 6.41, 41.05], [1.23, 5.35, 40.1], [-2.8, 3.63, 39.95], [0.19, 8.39, 39.85], [-1.98, 5.33, 39.85], [-5.49, 10.08, 39.75], [-0.86, 2.24, 39.6], [-0.57, 4.69, 38.65], [1.24, 7.31, 38.65], [1.24, 2.71, 38.24], [3.76, 6.22, 38.24], [-0.86, 6.83, 37.29], [-1.16, 2.43, 37.14], [2.35, 6.86, 37.04], [0.19, 3.79, 37.04], [1.53, 5.16, 36.94], [-7.43, 6.88, 36.8], [-0.87, 4.88, 35.84], [0.94, 7.5, 35.84], [0.95, 2.91, 35.43], [3.46, 6.41, 35.43], [1.23, 5.35, 34.48], [-2.8, 3.63, 34.33], [0.19, 8.39, 34.24], [-1.98, 5.33, 34.24], [-5.49, 10.08, 34.14], [-0.86, 2.24, 33.99], [-0.57, 4.69, 33.03], [1.24, 7.31, 33.03], [1.23, 2.68, 32.6], [3.73, 6.24, 32.61], [-0.87, 6.83, 31.75], [-1.26, 2.52, 31.5], [2.33, 6.88, 31.4], [0.16, 3.81, 31.4], [1.57, 5.12, 31.31], [-7.51, 6.94, 31.08], [-0.98, 4.96, 30.3], [0.86, 7.56, 30.3], [0.9, 2.92, 29.72], [3.41, 6.48, 29.73], [1.2, 5.37, 28.85], [-2.99, 3.74, 28.44], [0.23, 8.26, 28.64], [-1.85, 5.32, 28.63], [-5.61, 10.2, 28.37], [-0.9, 2.26, 28.16], [-0.53, 4.44, 27.61], [1.49, 7.31, 27.62]], "largest_force_eV_per_A": 0.074}, "run_times": ["structure search with the learned potential PET-MAD and D3 (167 atoms): 615 s on 16 vCPUs (AMD EPYC).", "r²SCAN+rVV10 potentials and edges of a bulk crystal in our DFT code, 2 runs (1 to 20 atoms): 4 to 6 s each on 16 vCPUs (AMD EPYC).", "HSE06 band edges of a bulk crystal in our DFT code (1 atoms): 6 s on 16 vCPUs (AMD EPYC).", "HSE06 band edges of a bulk crystal in our DFT code (20 atoms): 39 s on 60 vCPUs (Intel Xeon).", "r²SCAN+rVV10 relaxation of a slab in our DFT code, 5 runs (27 to 167 atoms): 38 to 468 s each on 16 vCPUs (Intel Xeon).", "r²SCAN+rVV10 single point of a slab in our DFT code, 5 runs (27 to 167 atoms): 21 to 419 s each on 16 vCPUs (Intel Xeon)."]}